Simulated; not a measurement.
{"formula": "Y3Hf3Rh9Si2", "space_group": "P-62m", "property": "Bader charges", "method": {"name": "r²SCAN, with Bader's analysis of the density", "program": "our DFT code", "known_error": "In our tests on over 100 crystals, our DFT code's and VASP's mean charges of an element differed by 0.01 e in the median, and by about 0.3 e at most, in perchlorates, where our DFT code's match a calculation with all the electrons."}, "notes": ["Sites are numbered by element in the order of the structure's list, and are given only where an element's atoms differ by 0.05 e or more.", "A Bader charge is not an oxidation state: in a salt it's usually smaller, and in an alloy it also counts how the atoms share the space.", "Our own script averages the atoms' charges, and gives any maximum of the density on a bond between two like atoms of a non-metal or metalloid to those atoms.", "Electrons between the atoms, as in an electride, count as an atom's unless the density has a maximum there.", "The values leave out spin–orbit coupling."], "values": {"mean_charges_e": {"Y": 1.75, "Hf": 1.64, "Rh": -1.26, "Si": 0.59}, "charges_of_unlike_sites_e": {"Rh1": -1.3, "Rh2": -1.24}, "mean_basin_volumes_Å3": {"Y": 14.1, "Hf": 13.3, "Rh": 20.7, "Si": 11.2}}, "structure": {"cell": {"a": 9.847, "c": 3.462}, "sites": [["Y", "3f", 0.4096, 0, 0], ["Hf", "3f", 0.7688, 0, 0], ["Rh", "3g", 0.1632, 0, 0.5], ["Rh", "6k", 0.186, 0.705, 0.5], ["Si", "2c", "1/3", "2/3", 0]], "relaxed_in": "r²SCAN", "starting_structure": "a guess, made by putting other elements into another crystal's structure, and relaxing or resizing it with learned potentials"}, "ground_state": {"method": "r²SCAN", "program": "our DFT code", "energy_above_hull_meV_per_atom": 0, "magnetic_order": "none"}, "run_times": {"this_property": ["Our DFT code, r²SCAN single point with Bader charges (17 atoms, 350 k-points): 84 s on 4 vCPUs (AMD EPYC)."]}}